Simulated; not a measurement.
{"material": "Pm-3n Cr₃Si(110) on F-43m ZnS(110)", "family": "metals on semiconductors and insulators", "design": {"substrate": "ZnS", "film": "Cr3Si", "fit": 1}, "method": "One abrupt interface between two stoichiometric slabs in vacuum, at 0 K, with the film strained to the substrate. Indices are on the axes of each space group's standard setting. Each crystal was relaxed beforehand in r²SCAN+rVV10 in VASP. The learned potential PET-MAD ranked its faces and endings, and with D3 chose the arrangement, and but for magnetic metals and some other magnets set the film's thinning and inner displacements and each slab's far face, which DFT holds as they are. r²SCAN+rVV10 in our DFT code (PAW, 480 eV, dipole correction) relaxed up to 6 Å on each side of the interface, and the same atoms of each slab alone, for up to three pairs of endings. The values are those of the pair with the highest work of separation less the cost of its two cuts, which is the potential's less what the bare slabs gain in DFT. Band edges are those of the unstrained bulk crystals in HSE06, plus any spin–orbit shift from r²SCAN in VASP, lined up by the atoms' potentials in each slab's middle, and followed to the interface along any field there.", "check_against_measurements": {"summary": "The barriers were compared with published measurements on 249 pairs, whatever face was measured and with a pair's two barriers related by its measured gap, and were 0.45 eV off for electrons and 0.53 for holes (root mean square), with the largest misses on wide gaps. Their differences between two substrates under one metal beat predicting none, though for electrons only narrowly without the gaps of over 5 eV, but those between two metals on one substrate didn't: they were 0.44 eV off against 0.38, though 70% of those measured at 0.2 eV or more had the right sign. The works were compared with those of 62 pairs, mostly from liquid drops on ceramics or glass and then raised by 28% (the median by which the solid metals' calculated surface energies exceed their liquids' measured surface tensions), and were 0.76 J/m² too high on average, most of all on nitrides, SiC and diamond, and their differences were worse than predicting none (1.04 against 0.54 J/m²). The dipole is unchecked. Where two metals' barriers were calculated to differ by 0.65 eV or more, the measured difference was typically a third of that, so a ranking of metals is the calculation's, and may not hold in real contacts. The 25 electron barriers that were calculated at 0.6 eV or less, with 1.5 eV or more for holes, were 0.5 eV too low on average. About a fifth of the library was added after this comparison: most of its magnets, ordered alloys and semimetals, every crystal of over 24 atoms, and those with Pr, Nd or a noble gas. Eleven electron barriers with those metals, seven of them Cr's, were then 0.77 eV off, or 0.43 without Cr on BN, which was 2.2 eV too low. Three more were stopped unfinished.", "properties": {"electron barrier": {"bar": "missed, with an error in a change of substrate of 0.63 eV, against a bar of 0.40 and 1.31 for predicting no change", "least_change_taken_as_resolved": "0.65 eV"}, "hole barrier": {"bar": "missed, with an error in a change of substrate of 0.80 eV, against a bar of 0.40 and 1.71 for predicting no change", "least_change_taken_as_resolved": "0.8 eV"}}, "failed": {"a barrier's change between two metals on one substrate": "an error of 0.44 eV, against a bar of 0.40 and 0.38 for predicting no change", "work of separation": "an error in a change of 1.04 J/m², against a bar of 0.45 and 0.54 for predicting no change"}}, "known_limit": "Against measurements of liquid metals on crystals with a gap, this method's works of separation did worse than predicting no change. They are those of ideal, clean faces, and can be many times the measured ones, above all on diamond, SiC and nitrides. Our DFT code often warns that a k-mesh, which is shifted off Γ, lacks the crystal's symmetry. For 107 bulk crystals with that warning, the HSE06 gaps were within 0.1 eV of VASP's. Its effect on the slabs is untested.", "warnings": ["Nothing tests how far the two crystals would react in time, or whether this interface could be grown. Other faces, endings or oxygen contents can give very different values."], "caution": "Some of these results are doubtful; see the notes after them.", "substrate": {"formula": "ZnS", "space_group": "F-43m", "lattice_lengths_A": [5.37, 5.37, 5.37], "face": "(110)", "cells_in_the_ending": 1, "outer_planes_before_relaxing": "ZnS, ZnS at 1.9 Å", "on_the_relaxed_bare_face": "each element's outermost atom lies at a depth of 0.0 Å for S and 0.6 Å for Zn", "hse06_gap_eV": 3.4, "r2scan_rvv10_gap_without_spin_orbit_coupling_eV": 2.7, "spin_orbit_coupling_included": true, "bare_ionisation_energy_eV": 6.79, "bare_electron_affinity_eV": 3.39}, "film": {"formula": "Cr3Si", "space_group": "Pm-3n", "lattice_lengths_A": [4.466, 4.466, 4.466], "face": "(110)", "cells_in_the_ending": 1, "outer_planes_before_relaxing": "Cr₂, Cr₂ at 0.8 Å, Cr₂ at 1.6 Å, Si₂ at 2.4 Å", "on_the_relaxed_bare_face": "each element's outermost atom lies at a depth of 0.0 Å for Cr and 2.3 Å for Si", "note": "The lattice lengths are the unstrained crystal's, and the bare levels the strained film's.", "bare_work_function_eV": 4.26}, "fit": "3 cells of Cr₃Si(110) on 4 of ZnS(110), with [1-11] along [1-10], in 81.6 Å² and 176 atoms; the film is strained by −1.8% and −1.8% in the plane and +1.1% along its normal", "values": {"electron_barrier_eV": 1.21, "hole_barrier_eV": 2.19, "work_of_separation_J_per_m2": 2.35, "shortest_distance_across_A": 2.22, "interface_dipole_eV": -0.34}, "standard_errors": {}, "definitions": {"electron_barrier_eV": "The substrate's conduction edge less the Fermi level.", "hole_barrier_eV": "The Fermi level less the substrate's valence edge.", "work_of_separation_J_per_m2": "The energy to part the interface into two relaxed slabs, with the film still strained.", "shortest_distance_across_A": "The shortest distance between an atom of the substrate and one of the film.", "interface_dipole_eV": "How far joining raises the film's levels against the substrate's, from where a common vacuum level puts them."}, "search": ["the learned potential PET-MAD, with D3's dispersion, relaxed 32 placings of 3 pairs of endings, and has a work of separation of 2.49 J/m² for this one", "ZnS ends, before relaxing and in one cell of its face, in ZnS, ZnS at 1.9 Å", "Cr₃Si ends, before relaxing and in one cell of its face, in Cr₂, Cr₂ at 0.8 Å, Cr₂ at 1.6 Å, Si₂ at 2.4 Å"], "other_endings": ["in the same DFT with Cr₃Si ending in Si, Cr₂ at 0.8 Å, Cr₂ at 1.6 Å, Cr₂ at 2.4 Å (the cut goes through a plane of Si₂, and leaves it partly filled, with Si), which ranks 1.04 J/m² behind: electron barrier 1.36 eV, hole barrier 2.04 eV, dipole +0.01 eV and work of separation 1.26 J/m², with a bare work function of 4.76 eV for Cr₃Si and Si–S nearest across (its joined cell's furthest atom, of Zn, moved 1.95 Å; less sure, for a rearranged joined cell)", "in the same DFT with Cr₃Si ending in Si₂, Cr₂ at 0.8 Å, Cr₂ at 1.6 Å, Cr₂ at 2.4 Å, which ranks 1.45 J/m² behind: electron barrier 1.21 eV, hole barrier 2.20 eV, dipole +0.01 eV and work of separation 0.92 J/m², with a bare work function of 4.61 eV for Cr₃Si and Si–S nearest across (its joined cell's furthest atom, of Zn, moved 0.84 Å)"], "bonding": "shortest distance across 2.22 Å (Cr–S, the film's atom first); contacts within 1.17 times their covalent radii and 0.7 Å of both atoms' shortest: Cr–S 13.5 per nm² at 2.22–2.80 Å, Cr–Zn 23.3 per nm² at 2.48–3.05 Å", "structure": {"cell_A": [[7.595, 0.0, 0.0], [0.0, 10.741, 0.0], [0.0, 0.0, 44.8]], "symbols": "Zn S Zn S Zn S Zn S Zn S Zn S Zn S Zn S Zn S Zn S Zn S Zn S Zn S Zn S Zn S Zn S Zn S Zn S Zn S Zn S Zn S Zn S Zn S Zn S Zn S Zn S Zn S Zn S Zn S Zn S Zn S Zn S Zn S Zn S Zn S Zn S Zn S Zn S Zn S Zn S Si Si Cr Cr Cr Cr Cr Cr Si Si Cr Cr Cr Cr Cr Cr Si Si Cr Cr Cr Cr Cr Cr Si Si Cr Cr Cr Cr Cr Cr Si Si Cr Cr Cr Cr Cr Cr Si Si Cr Cr Cr Cr Cr Cr Si Si Cr Cr Cr Cr Cr Cr Si Si Cr Cr Cr Cr Cr Cr Si Si Cr Cr Cr Cr Cr Cr Si Si Cr Cr Cr Cr Cr Cr Si Si Cr Cr Cr Cr Cr Cr Si Si Cr Cr Cr Cr Cr Cr", "substrate_atoms": 80, "positions_from_the_learned_potential_A": [[1.9, 3.07, 7.67], [3.8, 4.12, 7.1], [0.0, 10.74, 9.04], [1.9, 1.34, 9.14], [1.9, 2.7, 11.05], [0.0, 4.05, 11.0], [3.8, 5.37, 12.92], [1.9, 1.34, 12.92], [1.9, 2.69, 14.82], [3.8, 4.03, 14.82], [0.0, 0.0, 16.72], [1.9, 1.34, 16.72], [1.9, 2.69, 18.62], [0.0, 4.03, 18.62], [0.03, 0.05, 20.47], [1.91, 1.37, 20.59], [1.75, 2.67, 22.52], [7.48, 4.09, 22.58], [0.36, 9.72, 24.45], [1.72, 1.36, 24.65], [1.9, 8.44, 7.67], [3.8, 9.49, 7.1], [0.0, 5.37, 9.04], [1.9, 6.71, 9.14], [1.9, 8.07, 11.05], [0.0, 9.42, 11.0], [3.8, 10.74, 12.92], [1.9, 6.71, 12.92], [1.9, 8.06, 14.82], [3.8, 9.4, 14.82], [0.0, 5.37, 16.72], [1.9, 6.71, 16.72], [1.9, 8.06, 18.62], [0.0, 9.4, 18.62], [7.59, 5.32, 20.56], [1.89, 6.67, 20.45], [2.14, 8.13, 22.18], [0.12, 9.3, 22.26], [6.83, 5.08, 24.77], [2.05, 6.75, 24.04], [5.69, 3.07, 7.67], [7.59, 4.12, 7.1], [3.8, 10.74, 9.04], [5.7, 1.34, 9.14], [5.7, 2.7, 11.05], [3.8, 4.05, 11.0], [0.0, 5.37, 12.92], [5.7, 1.34, 12.92], [5.7, 2.69, 14.82], [0.0, 4.03, 14.82], [3.8, 0.0, 16.72], [5.7, 1.34, 16.72], [5.7, 2.69, 18.62], [3.8, 4.03, 18.62], [3.82, 0.01, 20.54], [5.72, 1.35, 20.49], [5.6, 2.76, 22.29], [3.66, 4.0, 22.4], [5.19, 9.23, 24.9], [5.25, 1.52, 24.22], [5.69, 8.44, 7.67], [7.59, 9.49, 7.1], [3.8, 5.37, 9.04], [5.7, 6.71, 9.14], [5.7, 8.07, 11.05], [3.8, 9.42, 11.0], [0.0, 10.74, 12.92], [5.7, 6.71, 12.92], [5.7, 8.06, 14.82], [0.0, 9.4, 14.82], [3.8, 5.37, 16.72], [5.7, 6.71, 16.72], [5.7, 8.06, 18.62], [3.8, 9.4, 18.62], [3.76, 5.34, 20.51], [5.68, 6.65, 20.49], [5.72, 8.1, 22.23], [3.92, 9.51, 22.51], [3.32, 4.74, 24.58], [5.4, 6.9, 24.34], [6.68, 5.47, 37.7], [2.9, 5.46, 37.69], [4.83, 4.09, 36.99], [2.21, 3.26, 36.99], [0.99, 5.46, 36.14], [2.26, 7.26, 36.14], [3.56, 4.99, 35.39], [3.49, 2.36, 35.39], [1.63, 3.67, 34.57], [0.35, 7.26, 34.57], [2.25, 5.91, 33.78], [7.32, 5.02, 33.78], [3.52, 3.67, 32.98], [4.79, 5.46, 32.98], [0.99, 6.81, 32.2], [0.99, 4.12, 32.2], [6.69, 5.46, 31.4], [2.89, 5.46, 31.4], [4.79, 4.13, 30.61], [2.26, 3.23, 30.62], [0.99, 5.47, 29.81], [2.26, 7.26, 29.78], [3.53, 5.03, 29.02], [3.52, 2.32, 29.08], [1.6, 3.71, 28.28], [0.36, 7.24, 28.24], [2.2, 5.91, 27.32], [7.35, 4.98, 27.27], [3.56, 3.65, 26.81], [4.76, 5.43, 26.68], [0.89, 7.02, 25.88], [1.01, 3.52, 25.87], [1.62, 9.05, 37.7], [5.43, 9.04, 37.69], [7.36, 7.67, 36.99], [4.75, 6.84, 36.99], [3.52, 9.04, 36.14], [4.79, 0.1, 36.14], [6.09, 8.57, 35.39], [6.02, 5.94, 35.39], [4.16, 7.25, 34.57], [2.89, 0.1, 34.57], [4.79, 9.49, 33.78], [2.26, 8.6, 33.78], [6.05, 7.25, 32.98], [7.32, 9.04, 32.98], [3.52, 10.39, 32.2], [3.52, 7.7, 32.2], [1.62, 9.04, 31.4], [5.42, 9.04, 31.4], [7.32, 7.7, 30.6], [4.79, 6.81, 30.58], [3.52, 9.04, 29.8], [4.78, 0.09, 29.82], [6.02, 8.6, 28.99], [6.06, 5.92, 28.99], [4.14, 7.27, 28.18], [2.91, 0.06, 28.21], [4.76, 9.51, 27.31], [2.27, 8.6, 27.28], [6.07, 7.26, 26.62], [7.31, 9.04, 26.74], [3.68, 0.5, 25.7], [3.51, 7.28, 25.78], [4.15, 1.89, 37.7], [0.37, 1.88, 37.69], [2.3, 0.51, 36.99], [7.28, 10.42, 36.99], [6.05, 1.88, 36.14], [7.32, 3.68, 36.14], [1.03, 1.41, 35.39], [0.96, 9.52, 35.39], [6.69, 0.09, 34.57], [5.42, 3.68, 34.57], [7.32, 2.33, 33.78], [4.79, 1.44, 33.78], [0.99, 0.09, 32.98], [2.26, 1.88, 32.98], [6.05, 3.23, 32.2], [6.06, 0.54, 32.2], [4.16, 1.88, 31.4], [0.36, 1.88, 31.4], [2.26, 0.53, 30.6], [7.33, 10.38, 30.61], [6.06, 1.87, 29.84], [7.32, 3.68, 29.82], [1.0, 1.43, 29.04], [1.0, 9.48, 29.0], [6.69, 0.1, 28.27], [5.46, 3.68, 28.28], [7.29, 2.37, 27.36], [4.83, 1.41, 27.45], [0.98, 0.13, 26.67], [2.27, 1.92, 26.84], [5.57, 3.04, 25.89], [6.34, 0.54, 25.91]], "relaxed_positions_A": [[1.9, 3.07, 7.67], [3.8, 4.12, 7.1], [0.0, 10.74, 9.04], [1.9, 1.34, 9.14], [1.9, 2.7, 11.05], [0.0, 4.05, 11.0], [3.8, 5.37, 12.92], [1.9, 1.34, 12.92], [1.9, 2.69, 14.82], [3.8, 4.03, 14.82], [0.0, 0.0, 16.72], [1.9, 1.34, 16.72], [1.9, 2.69, 18.62], [0.0, 4.03, 18.62], [0.06, 0.01, 20.5], [1.91, 1.37, 20.58], [1.74, 2.63, 22.57], [7.49, 4.08, 22.57], [0.35, 9.85, 24.51], [1.83, 1.26, 24.62], [1.9, 8.44, 7.67], [3.8, 9.49, 7.1], [0.0, 5.37, 9.04], [1.9, 6.71, 9.14], [1.9, 8.07, 11.05], [0.0, 9.42, 11.0], [3.8, 10.74, 12.92], [1.9, 6.71, 12.92], [1.9, 8.06, 14.82], [3.8, 9.4, 14.82], [0.0, 5.37, 16.72], [1.9, 6.71, 16.72], [1.9, 8.06, 18.62], [0.0, 9.4, 18.62], [7.61, 5.3, 20.59], [1.89, 6.67, 20.46], [2.1, 8.01, 22.32], [0.15, 9.3, 22.32], [6.66, 5.09, 24.77], [2.08, 6.47, 24.12], [5.69, 3.07, 7.67], [7.59, 4.12, 7.1], [3.8, 10.74, 9.04], [5.7, 1.34, 9.14], [5.7, 2.7, 11.05], [3.8, 4.05, 11.0], [0.0, 5.37, 12.92], [5.7, 1.34, 12.92], [5.7, 2.69, 14.82], [0.0, 4.03, 14.82], [3.8, 0.0, 16.72], [5.7, 1.34, 16.72], [5.7, 2.69, 18.62], [3.8, 4.03, 18.62], [3.79, -0.02, 20.57], [5.72, 1.28, 20.46], [5.66, 2.73, 22.21], [3.69, 3.94, 22.33], [5.19, 9.38, 24.89], [5.27, 1.64, 24.23], [5.69, 8.44, 7.67], [7.59, 9.49, 7.1], [3.8, 5.37, 9.04], [5.7, 6.71, 9.14], [5.7, 8.07, 11.05], [3.8, 9.42, 11.0], [0.0, 10.74, 12.92], [5.7, 6.71, 12.92], [5.7, 8.06, 14.82], [0.0, 9.4, 14.82], [3.8, 5.37, 16.72], [5.7, 6.71, 16.72], [5.7, 8.06, 18.62], [3.8, 9.4, 18.62], [3.77, 5.36, 20.51], [5.7, 6.66, 20.5], [5.73, 8.15, 22.23], [3.87, 9.47, 22.51], [3.84, 4.7, 24.49], [5.44, 7.07, 24.37], [6.64, 5.65, 37.76], [2.86, 5.64, 37.76], [4.79, 4.27, 37.06], [2.17, 3.44, 37.05], [0.95, 5.64, 36.21], [2.22, 7.44, 36.21], [3.52, 5.17, 35.46], [3.45, 2.54, 35.46], [1.59, 3.85, 34.64], [0.31, 7.44, 34.64], [2.21, 6.09, 33.85], [7.28, 5.19, 33.85], [3.48, 3.85, 33.05], [4.75, 5.64, 33.05], [0.95, 6.98, 32.27], [0.95, 4.3, 32.27], [6.65, 5.64, 31.47], [2.85, 5.64, 31.47], [4.75, 4.31, 30.66], [2.22, 3.4, 30.67], [0.95, 5.66, 29.87], [2.23, 7.44, 29.85], [3.49, 5.21, 29.09], [3.48, 2.5, 29.11], [1.54, 3.89, 28.31], [0.3, 7.42, 28.3], [2.17, 6.14, 27.42], [7.32, 5.15, 27.28], [3.48, 3.83, 26.87], [4.69, 5.59, 26.78], [0.93, 7.05, 25.94], [1.29, 4.43, 25.87], [1.58, 9.23, 37.76], [5.39, 9.22, 37.76], [7.32, 7.85, 37.06], [4.71, 7.02, 37.05], [3.48, 9.22, 36.21], [4.75, 0.28, 36.21], [6.05, 8.75, 35.46], [5.98, 6.12, 35.46], [4.12, 7.43, 34.64], [2.85, 0.28, 34.64], [4.75, 9.67, 33.85], [2.22, 8.77, 33.85], [6.01, 7.43, 33.05], [7.28, 9.22, 33.05], [3.48, 10.56, 32.27], [3.48, 7.88, 32.27], [1.58, 9.22, 31.47], [5.38, 9.22, 31.47], [7.27, 7.89, 30.66], [4.76, 6.99, 30.63], [3.47, 9.23, 29.84], [4.74, 0.26, 29.86], [5.98, 8.79, 29.05], [6.01, 6.09, 29.05], [4.12, 7.48, 28.21], [2.84, 0.26, 28.2], [4.72, 9.71, 27.31], [2.22, 8.76, 27.29], [6.08, 7.42, 26.65], [7.24, 9.18, 26.79], [3.74, 0.62, 25.75], [3.52, 7.38, 25.76], [4.11, 2.07, 37.76], [0.33, 2.06, 37.76], [2.26, 0.69, 37.06], [7.24, 10.6, 37.05], [6.01, 2.06, 36.21], [7.28, 3.86, 36.21], [0.99, 1.59, 35.46], [0.92, 9.7, 35.46], [6.65, 0.27, 34.64], [5.38, 3.86, 34.64], [7.28, 2.51, 33.85], [4.75, 1.61, 33.85], [0.95, 0.27, 33.05], [2.22, 2.06, 33.05], [6.01, 3.4, 32.27], [6.02, 0.72, 32.27], [4.12, 2.06, 31.47], [0.32, 2.06, 31.47], [2.21, 0.72, 30.64], [7.29, 10.55, 30.65], [6.02, 2.05, 29.89], [7.28, 3.86, 29.89], [0.94, 1.64, 29.06], [0.99, 9.65, 29.03], [6.66, 0.27, 28.3], [5.44, 3.84, 28.31], [7.26, 2.52, 27.36], [4.78, 1.59, 27.51], [0.96, 0.33, 26.68], [2.16, 2.18, 26.74], [5.5, 3.16, 25.92], [6.3, 0.67, 25.95]], "largest_force_eV_per_A": 0.064}, "notes_on_the_results": {"warnings": ["The joined cell has rearranged, moving an atom of Zn in ZnS by 2.0 Å, and another search could end elsewhere.", "The crystals have begun to react or mix, and the values include that. These atoms have lost at least half of their shortest bonds to their own crystal, and are bonded to the other: 1 S of ZnS (from Zn to Cr)."]}, "run_times": ["structure search with the learned potential PET-MAD and D3 (176 atoms): 355 s on 16 vCPUs (Intel Xeon).", "r²SCAN+rVV10 potentials and edges of a bulk crystal in our DFT code (2 atoms): 4 s on 16 vCPUs (AMD EPYC).", "HSE06 band edges of a bulk crystal in our DFT code (2 atoms): 9 s on 16 vCPUs (Intel Xeon).", "r²SCAN+rVV10 relaxation of a slab in our DFT code, 7 runs (80 to 176 atoms): 46 to 1,599 s each on 16 vCPUs (Intel Xeon).", "r²SCAN+rVV10 single point of a slab in our DFT code, 7 runs (80 to 176 atoms): 73 to 968 s each on 16 vCPUs (Intel Xeon)."]}